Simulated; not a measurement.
{"formula": "Ba5Ga2N4", "space_group": "Cmce", "property": "orbital make-up of the electronic states", "method": {"name": "r²SCAN+rVV10, with Löwdin's projections of the states", "program": "our DFT code", "known_error": "In our tests on 61 crystals, our DFT code and VASP agreed within 0.05 eV on a centre and 1 point on a share nine times in ten, but another choice of orbitals often changes a share by 10 to 60% of itself, and typically moves a centre by 0.1 eV, or by 0.3 for an early metal's d and 0.7 for a metal's p."}, "notes": ["Our DFT code projects the states on free atoms' orbitals, made orthogonal by Löwdin's method, and our own script averages over energy, so counts and shares are approximate.", "The remaining notes are on the crystal's structure and ground state.", "r²SCAN+rVV10 can give a metal moments that are too large, or that the real one lacks, and can choose the wrong order."], "caution": "The crystal's structure or ground state is in some doubt; see the notes after the results.", "values": {"filled_shells": null, "shares_at_the_fermi_level_percent": null}, "structure": {"cell": {"a": 5.569, "b": 12.04, "c": 16.102}, "sites": [["Ba", "4a", 0, 0, 0], ["Ba", "8f", 0, 0.102, 0.3259], ["Ba", "8f", 0, 0.2299, 0.5895], ["Ga", "8f", 0, 0.0993, 0.8153], ["N", "8f", 0, 0.0609, 0.1618], ["N", "8f", 0, 0.1931, 0.9134]], "relaxed_in": "r²SCAN+rVV10", "starting_structure": "a guess, made by putting other elements into another crystal's structure, and relaxing or resizing it with learned potentials"}, "ground_state": {"method": "r²SCAN+rVV10", "program": "our DFT code", "energy_above_hull_meV_per_atom": 76, "magnetic_order": "ferromagnetic", "kind_of_order_is_decided_in_this_method": false}, "notes_on_the_results": {"notes": ["A run for this analysis departs from the ground state's: a moment differs by 0.65 μB. So one of the two isn't converged, or they are in different states. For that reason its figures, which follow, don't count as the crystal's values. Filled states per atom, of the shells that this analysis covers, with their centre, and in brackets their mean energies around the 10% and the 90% mark: Ba 5p, 5.9 electrons at −13.35 eV (−14.54 to −12.01); Ga 4s, 1.2 electrons at −6.29 eV (−14.13 to −2.55); Ga 4p, 1.6 electrons at −2.28 eV (−4.74 to −0.66); N 2p, 4.5 electrons at −2.09 eV (−4.02 to −0.97). Energies are from the Fermi level, and states are counted down to −12 eV, or −17 for Ba 5p and Ga 4s. A shell may have gaps between its marks, and a little weight in a distant band can pull either one far out.", "A run for this analysis departs from the ground state's: a moment differs by 0.65 μB. So one of the two isn't converged, or they are in different states. For that reason its figures, which follow, don't count as the crystal's values. States at the Fermi level, per eV and per atom of each element: Ba 5d 0.180, Ga 4s 0.026, Ga 4p 0.126 and N 2p 0.107. So the states there are 44% Ba 5d, 3% Ga 4s, 12% Ga 4p, 21% N 2p and 19% in other orbitals. The d shell of Ba is wide enough to take in part of its neighbours' states, so its share can be too high. All the states, of both spins, per eV and atom: 0.184 at the Fermi level. Below it they average 0.262 over 0.3 eV and 0.468 over 1.5 eV, and above it 0.223 and 0.341. Within 1.5 eV of the Fermi level, and averaged over about 0.1 eV, that density is highest (0.95) at −1.20 eV. It is lowest (0.15) at −0.05 eV.", "The remaining notes are on the crystal's structure and ground state.", "The magnetic order is undecided, since a rougher run with opposed spins, which are slight within the atomic spheres, ended near or below parallel spins and wasn't followed up."]}, "run_times": {"this_property": ["Our DFT code, r²SCAN+rVV10 single point with density of states, 8 runs (22 atoms, 676-point k-mesh for the density of states, spin-polarised): from 3.2 min (147 k-points) to 8.4 min (484 k-points) on 16 vCPUs (AMD EPYC), summing to 45 min.", "Of these, the runs added for the analysis of the shells (methods run: r²SCAN+rVV10) used 6.1 vCPU-hours.", "Of these, the runs added for the analysis of the Fermi level (methods run: r²SCAN+rVV10) used 5.9 vCPU-hours.", "A calculation may also rest on runs that weren't added for it."]}}